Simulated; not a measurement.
{"material": "P6₃/mmc VP(10-10) on P-3m1 Hf₂N₂S(0001)", "family": "metals on semiconductors and insulators", "design": {"substrate": "Hf2N2S", "film": "VP", "fit": 1}, "method": "One abrupt interface between two stoichiometric slabs in vacuum, at 0 K, with the film strained to the substrate. Indices are on the axes of each space group's standard setting. Each crystal was relaxed beforehand in r²SCAN+rVV10 in VASP. The learned potential PET-MAD ranked its faces and endings, and with D3 chose the arrangement, and but for magnetic metals and some other magnets set the film's thinning and inner displacements and each slab's far face, which DFT holds as they are. r²SCAN+rVV10 in our DFT code (PAW, 480 eV, dipole correction) relaxed up to 6 Å on each side of the interface, and the same atoms of each slab alone, for up to three pairs of endings. The values are those of the pair with the highest work of separation less the cost of its two cuts, which is the potential's less what the bare slabs gain in DFT. Band edges are those of the unstrained bulk crystals in HSE06, plus any spin–orbit shift from r²SCAN in VASP, lined up by the atoms' potentials in each slab's middle, and followed to the interface along any field there.", "check_against_measurements": {"summary": "The barriers were compared with published measurements on 249 pairs, whatever face was measured and with a pair's two barriers related by its measured gap, and were 0.45 eV off for electrons and 0.53 for holes (root mean square), with the largest misses on wide gaps. Their differences between two substrates under one metal beat predicting none, though for electrons only narrowly without the gaps of over 5 eV, but those between two metals on one substrate didn't: they were 0.44 eV off against 0.38, though 70% of those measured at 0.2 eV or more had the right sign. The works were compared with those of 62 pairs, mostly from liquid drops on ceramics or glass and then raised by 28% (the median by which the solid metals' calculated surface energies exceed their liquids' measured surface tensions), and were 0.76 J/m² too high on average, most of all on nitrides, SiC and diamond, and their differences were worse than predicting none (1.04 against 0.54 J/m²). The dipole is unchecked. Where two metals' barriers were calculated to differ by 0.65 eV or more, the measured difference was typically a third of that, so a ranking of metals is the calculation's, and may not hold in real contacts. The 25 electron barriers that were calculated at 0.6 eV or less, with 1.5 eV or more for holes, were 0.5 eV too low on average. About a fifth of the library was added after this comparison: most of its magnets, ordered alloys and semimetals, every crystal of over 24 atoms, and those with Pr, Nd or a noble gas. Eleven electron barriers with those metals, seven of them Cr's, were then 0.77 eV off, or 0.43 without Cr on BN, which was 2.2 eV too low. Three more were stopped unfinished.", "properties": {"electron barrier": {"bar": "missed, with an error in a change of substrate of 0.63 eV, against a bar of 0.40 and 1.31 for predicting no change", "least_change_taken_as_resolved": "0.65 eV"}, "hole barrier": {"bar": "missed, with an error in a change of substrate of 0.80 eV, against a bar of 0.40 and 1.71 for predicting no change", "least_change_taken_as_resolved": "0.8 eV"}}, "failed": {"a barrier's change between two metals on one substrate": "an error of 0.44 eV, against a bar of 0.40 and 0.38 for predicting no change", "work of separation": "an error in a change of 1.04 J/m², against a bar of 0.45 and 0.54 for predicting no change"}}, "known_limit": "Against measurements of liquid metals on crystals with a gap, this method's works of separation did worse than predicting no change. They are those of ideal, clean faces, and can be many times the measured ones, above all on diamond, SiC and nitrides.", "warnings": ["Nothing tests how far the two crystals would react in time, or whether this interface could be grown. Other faces, endings or oxygen contents can give very different values."], "substrate": {"formula": "Hf2N2S", "space_group": "P-3m1", "lattice_lengths_A": [3.571, 3.571, 6.394], "face": "(0001)", "cells_in_the_ending": 1, "outer_planes_before_relaxing": "N, Hf at 0.4 Å, S at 2.3 Å", "on_the_relaxed_bare_face": "each element's outermost atom lies at a depth of 0.0 Å for N, 0.5 Å for Hf and 2.4 Å for S", "hse06_gap_eV": 1.75, "r2scan_rvv10_gap_without_spin_orbit_coupling_eV": 1.18, "spin_orbit_coupling_included": true, "bare_ionisation_energy_eV": 6.06, "bare_electron_affinity_eV": 4.31}, "film": {"formula": "VP", "space_group": "P6_3/mmc", "lattice_lengths_A": [3.137, 3.137, 6.195], "face": "(10-10)", "cells_in_the_ending": 1, "outer_planes_before_relaxing": "P, V₂ at 0.9 Å, P at 1.8 Å, P at 2.7 Å", "on_the_relaxed_bare_face": "each element's outermost atom lies at a depth of 0.0 Å for P and 1.0 Å for V", "note": "The lattice lengths are the unstrained crystal's, and the bare levels the strained film's.", "bare_work_function_eV": 4.89}, "fit": "4 cells of VP(10-10) on 7 of Hf₂N₂S(0001), with [1-210] along [1-100], in 77.3 Å² and 220 atoms; the film is strained by +0.9% and −1.4% in the plane and +0.1% along its normal", "values": {"electron_barrier_eV": 0.33, "hole_barrier_eV": 1.42, "work_of_separation_J_per_m2": 1.43, "shortest_distance_across_A": 1.71, "interface_dipole_eV": 0.26}, "standard_errors": {}, "definitions": {"electron_barrier_eV": "The substrate's conduction edge less the Fermi level.", "hole_barrier_eV": "The Fermi level less the substrate's valence edge.", "work_of_separation_J_per_m2": "The energy to part the interface into two relaxed slabs, with the film still strained.", "shortest_distance_across_A": "The shortest distance between an atom of the substrate and one of the film.", "interface_dipole_eV": "How far joining raises the film's levels against the substrate's, from where a common vacuum level puts them."}, "search": ["the learned potential PET-MAD, with D3's dispersion, relaxed 32 placings, and has a work of separation of 1.43 J/m² for this one", "Hf₂N₂S ends, before relaxing and in one cell of its face, in N, Hf at 0.4 Å, S at 2.3 Å", "VP ends, before relaxing and in one cell of its face, in P, V₂ at 0.9 Å, P at 1.8 Å, P at 2.7 Å"], "other_endings": [], "bonding": "shortest distance across 1.71 Å (P–N, the film's atom first); contacts within 1.17 times their covalent radii and 0.7 Å of both atoms' shortest: P–N 2.6 per nm² at 1.71 Å, V–N 7.8 per nm² at 2.08–2.46 Å, P–Hf 7.8 per nm² at 2.58–2.91 Å, V–Hf 5.2 per nm² at 2.94–3.01 Å", "structure": {"cell_A": [[0.0, 6.185, 0.0], [-12.498, -3.092, 0.0], [0.0, 0.0, 51.2]], "symbols": "N Hf S Hf N N Hf S Hf N N Hf S Hf N N Hf S Hf N N Hf S Hf N N Hf S Hf N N Hf S Hf N N Hf S Hf N N Hf S Hf N N Hf S Hf N N Hf S Hf N N Hf S Hf N N Hf S Hf N N Hf S Hf N N Hf S Hf N N Hf S Hf N N Hf S Hf N N Hf S Hf N N Hf S Hf N N Hf S Hf N N Hf S Hf N N Hf S Hf N N Hf S Hf N N Hf S Hf N N Hf S Hf N N Hf S Hf N N Hf S Hf N N Hf S Hf N P V V P P V V P P V V P P V V P P V V P P V V P P V V P P V V P P V V P P V V P P V V P P V V P P V V P P V V P P V V P P V V P P V V P P V V P P V V P P V V P", "substrate_atoms": 140, "positions_from_the_learned_potential_A": [[-10.71, 2.06, 6.59], [-8.93, 1.03, 7.13], [-10.71, 0.0, 9.02], [-10.71, 2.06, 10.91], [-8.93, 1.03, 11.36], [-10.71, 2.06, 13.08], [-8.93, 1.03, 13.52], [-10.71, 0.0, 15.41], [-10.71, 2.06, 17.3], [-8.93, 1.03, 17.75], [-10.71, 2.06, 19.47], [-8.93, 1.03, 19.91], [-10.71, 0.0, 21.81], [-10.71, 2.06, 23.7], [-8.93, 1.03, 24.14], [-10.73, 2.06, 25.86], [-8.95, 1.04, 26.31], [-10.67, -0.02, 28.22], [-10.8, 2.12, 30.24], [-9.02, 1.16, 30.72], [-7.14, 2.06, 6.59], [-5.36, 1.03, 7.13], [-7.14, 0.0, 9.02], [-7.14, 2.06, 10.91], [-5.36, 1.03, 11.36], [-7.14, 2.06, 13.08], [-5.36, 1.03, 13.52], [-7.14, 0.0, 15.41], [-7.14, 2.06, 17.3], [-5.36, 1.03, 17.75], [-7.14, 2.06, 19.47], [-5.36, 1.03, 19.91], [-7.14, 0.0, 21.81], [-7.14, 2.06, 23.7], [-5.36, 1.03, 24.14], [-7.14, 2.05, 25.88], [-5.34, 1.04, 26.28], [-7.16, -0.09, 28.24], [-7.15, 1.83, 29.94], [-5.16, 1.22, 30.57], [-8.93, -1.03, 6.59], [-7.14, 4.12, 7.13], [-8.93, 3.1, 9.02], [-8.93, -1.03, 10.91], [-7.14, 4.12, 11.36], [-8.93, -1.03, 13.08], [-7.14, 4.12, 13.52], [-8.93, 3.09, 15.41], [-8.93, -1.03, 17.3], [-7.14, 4.12, 17.75], [-8.93, -1.03, 19.47], [-7.14, 4.12, 19.91], [-8.93, 3.09, 21.81], [-8.93, -1.03, 23.7], [-7.14, 4.12, 24.14], [-8.91, -1.03, 25.86], [-7.14, 4.11, 26.29], [-8.97, 3.07, 28.22], [-8.83, -0.97, 30.26], [-7.03, 3.85, 30.35], [-3.57, 2.06, 6.59], [-1.79, 1.03, 7.13], [-3.57, 0.0, 9.02], [-3.57, 2.06, 10.91], [-1.79, 1.03, 11.36], [-3.57, 2.06, 13.08], [-1.79, 1.03, 13.52], [-3.57, 0.0, 15.41], [-3.57, 2.06, 17.3], [-1.79, 1.03, 17.75], [-3.57, 2.06, 19.47], [-1.79, 1.03, 19.91], [-3.57, 0.0, 21.81], [-3.57, 2.06, 23.7], [-1.79, 1.03, 24.14], [-3.57, 2.06, 25.83], [-1.8, 1.04, 26.28], [-3.57, 0.03, 28.19], [-3.57, 2.37, 30.05], [-1.98, 1.23, 30.57], [-5.36, -1.03, 6.59], [-3.57, 4.12, 7.13], [-5.35, 3.1, 9.02], [-5.36, -1.03, 10.91], [-3.57, 4.12, 11.36], [-5.36, -1.03, 13.08], [-3.57, 4.12, 13.52], [-5.36, 3.09, 15.41], [-5.36, -1.03, 17.3], [-3.57, 4.12, 17.75], [-5.36, -1.03, 19.47], [-3.57, 4.12, 19.91], [-5.36, 3.09, 21.81], [-5.36, -1.03, 23.7], [-3.57, 4.12, 24.14], [-5.37, -1.02, 25.86], [-3.57, 4.13, 26.29], [-5.3, 3.15, 28.14], [-5.31, -0.89, 30.04], [-3.57, 4.41, 30.9], [-0.0, 2.06, 6.59], [-10.71, -2.06, 7.13], [-12.5, -3.09, 9.02], [-0.0, 2.06, 10.91], [-10.71, -2.06, 11.36], [-0.0, 2.06, 13.08], [-10.71, -2.06, 13.52], [0.0, 0.0, 15.41], [-0.0, 2.06, 17.3], [-10.71, -2.06, 17.75], [-0.0, 2.06, 19.47], [-10.71, -2.06, 19.91], [0.0, 0.0, 21.81], [-0.0, 2.06, 23.7], [-10.71, -2.06, 24.14], [-12.5, -1.05, 25.88], [-10.69, -2.06, 26.31], [-12.48, 3.01, 28.24], [-12.48, -1.26, 29.94], [-10.61, -1.94, 30.71], [-1.79, 5.16, 6.59], [-0.0, 4.12, 7.13], [-1.78, 3.1, 9.02], [-1.79, 5.15, 10.91], [-0.0, 4.12, 11.36], [-1.79, 5.15, 13.08], [-0.0, 4.12, 13.52], [-1.79, 3.09, 15.41], [-1.79, 5.15, 17.3], [-0.0, 4.12, 17.75], [-1.79, 5.15, 19.47], [-0.0, 4.12, 19.91], [-1.79, 3.09, 21.81], [-1.79, 5.15, 23.7], [-0.0, 4.12, 24.14], [-1.77, 5.17, 25.86], [-12.5, 1.02, 26.29], [-1.85, 3.15, 28.14], [-1.83, 5.29, 30.04], [-0.11, 3.85, 30.35], [-3.56, 0.03, 44.61], [-5.02, 1.57, 43.53], [-2.11, 1.57, 43.53], [-0.44, 0.02, 42.85], [-3.56, 1.57, 41.77], [-5.15, 0.02, 40.94], [-1.98, 0.02, 40.94], [-0.44, 4.66, 40.03], [-3.57, 0.02, 39.15], [-5.13, 1.57, 38.23], [-2.0, 1.57, 38.24], [-0.44, 0.02, 37.32], [-3.56, 1.57, 36.45], [-5.1, 0.06, 35.51], [-2.03, 0.06, 35.51], [-0.51, 4.66, 34.76], [-3.57, 0.11, 33.62], [-5.26, 1.53, 32.66], [-1.87, 1.52, 32.66], [-0.31, 6.01, 32.01], [-9.81, 3.12, 44.61], [-11.26, -1.53, 43.53], [-8.36, -1.52, 43.53], [-6.69, 3.12, 42.85], [-9.81, -1.52, 41.77], [-11.4, 3.12, 40.94], [-8.23, 3.12, 40.94], [-6.69, 1.57, 40.03], [-9.82, 3.12, 39.15], [-11.38, -1.52, 38.23], [-8.25, -1.52, 38.24], [-6.69, 3.12, 37.32], [-9.81, -1.52, 36.45], [-11.38, 3.14, 35.56], [-8.24, 3.1, 35.57], [-6.7, 1.57, 34.54], [-9.79, 3.12, 33.74], [-11.31, -1.56, 32.73], [-8.25, -1.49, 33.23], [-6.85, 3.37, 32.0], [-3.56, 3.12, 44.61], [-5.02, 4.66, 43.53], [-2.11, 4.66, 43.53], [-0.44, 3.12, 42.85], [-3.56, 4.66, 41.77], [-5.15, 3.12, 40.94], [-1.98, 3.12, 40.94], [-0.44, 1.57, 40.03], [-3.57, 3.12, 39.15], [-5.13, 4.66, 38.23], [-2.0, 4.66, 38.24], [-0.44, 3.12, 37.32], [-3.56, 4.66, 36.42], [-5.1, 3.08, 35.5], [-2.03, 3.08, 35.5], [-0.43, 1.57, 34.54], [-3.56, 2.94, 33.63], [-5.07, 4.62, 32.95], [-2.06, 4.62, 32.95], [-0.28, 3.37, 32.0], [-9.81, 0.03, 44.61], [-11.26, 1.57, 43.53], [-8.36, 1.57, 43.53], [-6.69, 0.02, 42.85], [-9.81, 1.57, 41.77], [-11.4, 0.02, 40.94], [-8.23, 0.02, 40.94], [-6.69, -1.52, 40.03], [-9.82, 0.02, 39.15], [-11.38, 1.57, 38.23], [-8.25, 1.57, 38.24], [-6.69, 0.02, 37.32], [-9.82, 1.57, 36.45], [-11.39, 0.01, 35.57], [-8.24, 0.05, 35.56], [-6.62, -1.52, 34.76], [-9.84, 0.02, 33.75], [-11.38, 1.6, 33.23], [-8.32, 1.53, 32.73], [-6.81, -0.17, 32.02]], "relaxed_positions_A": [[-10.71, 2.06, 6.59], [-8.93, 1.03, 7.13], [-10.71, 0.0, 9.02], [-10.71, 2.06, 10.91], [-8.93, 1.03, 11.36], [-10.71, 2.06, 13.08], [-8.93, 1.03, 13.52], [-10.71, 0.0, 15.41], [-10.71, 2.06, 17.3], [-8.93, 1.03, 17.75], [-10.71, 2.06, 19.47], [-8.93, 1.03, 19.91], [-10.71, 0.0, 21.81], [-10.71, 2.06, 23.7], [-8.93, 1.03, 24.14], [-10.73, 2.06, 25.86], [-8.95, 1.04, 26.32], [-10.69, -0.03, 28.21], [-10.84, 2.11, 30.33], [-9.0, 1.2, 30.74], [-7.14, 2.06, 6.59], [-5.36, 1.03, 7.13], [-7.14, 0.0, 9.02], [-7.14, 2.06, 10.91], [-5.36, 1.03, 11.36], [-7.14, 2.06, 13.08], [-5.36, 1.03, 13.52], [-7.14, 0.0, 15.41], [-7.14, 2.06, 17.3], [-5.36, 1.03, 17.75], [-7.14, 2.06, 19.47], [-5.36, 1.03, 19.91], [-7.14, 0.0, 21.81], [-7.14, 2.06, 23.7], [-5.36, 1.03, 24.14], [-7.14, 2.05, 25.88], [-5.34, 1.04, 26.29], [-7.16, -0.09, 28.24], [-7.15, 1.83, 29.91], [-5.16, 1.28, 30.6], [-8.93, -1.03, 6.59], [-7.14, 4.12, 7.13], [-8.93, 3.1, 9.02], [-8.93, -1.03, 10.91], [-7.14, 4.12, 11.36], [-8.93, -1.03, 13.08], [-7.14, 4.12, 13.52], [-8.93, 3.09, 15.41], [-8.93, -1.03, 17.3], [-7.14, 4.12, 17.75], [-8.93, -1.03, 19.47], [-7.14, 4.12, 19.91], [-8.93, 3.09, 21.81], [-8.93, -1.03, 23.7], [-7.14, 4.12, 24.14], [-8.91, -1.03, 25.86], [-7.14, 4.11, 26.31], [-8.95, 3.06, 28.21], [-8.79, -0.98, 30.33], [-7.01, 3.86, 30.37], [-3.57, 2.06, 6.59], [-1.79, 1.03, 7.13], [-3.57, 0.0, 9.02], [-3.57, 2.06, 10.91], [-1.79, 1.03, 11.36], [-3.57, 2.06, 13.08], [-1.79, 1.03, 13.52], [-3.57, 0.0, 15.41], [-3.57, 2.06, 17.3], [-1.79, 1.03, 17.75], [-3.57, 2.06, 19.47], [-1.79, 1.03, 19.91], [-3.57, 0.0, 21.81], [-3.57, 2.06, 23.7], [-1.79, 1.03, 24.14], [-3.57, 2.05, 25.84], [-1.8, 1.04, 26.29], [-3.57, 0.0, 28.2], [-3.57, 2.44, 30.16], [-1.98, 1.28, 30.6], [-5.36, -1.03, 6.59], [-3.57, 4.12, 7.13], [-5.35, 3.1, 9.02], [-5.36, -1.03, 10.91], [-3.57, 4.12, 11.36], [-5.36, -1.03, 13.08], [-3.57, 4.12, 13.52], [-5.36, 3.09, 15.41], [-5.36, -1.03, 17.3], [-3.57, 4.12, 17.75], [-5.36, -1.03, 19.47], [-3.57, 4.12, 19.91], [-5.36, 3.09, 21.81], [-5.36, -1.03, 23.7], [-3.57, 4.12, 24.14], [-5.37, -1.02, 25.86], [-3.57, 4.12, 26.3], [-5.28, 3.14, 28.17], [-5.32, -0.84, 30.07], [-3.57, 4.51, 30.99], [-0.0, 2.06, 6.59], [-10.71, -2.06, 7.13], [-12.5, -3.09, 9.02], [-0.0, 2.06, 10.91], [-10.71, -2.06, 11.36], [0.0, 2.06, 13.08], [-10.71, -2.06, 13.52], [0.0, 0.0, 15.41], [0.0, 2.06, 17.3], [-10.71, -2.06, 17.75], [0.0, 2.06, 19.47], [-10.71, -2.06, 19.91], [0.0, 0.0, 21.81], [0.0, 2.06, 23.7], [-10.71, -2.06, 24.14], [-12.5, -1.05, 25.88], [-10.69, -2.06, 26.32], [-12.47, 3.01, 28.24], [-12.49, -1.26, 29.91], [-10.63, -1.89, 30.75], [-1.79, 5.16, 6.59], [-0.0, 4.12, 7.13], [-1.78, 3.1, 9.02], [-1.79, 5.15, 10.91], [0.0, 4.12, 11.36], [-1.79, 5.15, 13.08], [0.0, 4.12, 13.52], [-1.79, 3.09, 15.41], [-1.79, 5.15, 17.3], [0.0, 4.12, 17.75], [-1.79, 5.15, 19.47], [0.0, 4.12, 19.91], [-1.79, 3.09, 21.81], [-1.79, 5.15, 23.7], [0.0, 4.12, 24.14], [-1.77, 5.17, 25.86], [-12.5, 1.02, 26.31], [-1.86, 3.14, 28.17], [-1.82, 5.34, 30.07], [-0.13, 3.86, 30.37], [-3.57, 0.05, 44.68], [-5.02, 1.59, 43.61], [-2.12, 1.59, 43.61], [-0.44, 0.05, 42.93], [-3.57, 1.59, 41.85], [-5.16, 0.05, 41.01], [-1.98, 0.05, 41.01], [-0.44, 4.68, 40.1], [-3.57, 0.05, 39.23], [-5.13, 1.59, 38.31], [-2.01, 1.59, 38.31], [-0.45, 0.05, 37.4], [-3.57, 1.59, 36.51], [-5.11, 0.09, 35.56], [-2.03, 0.09, 35.56], [-0.5, 4.69, 34.79], [-3.57, 0.15, 33.66], [-5.25, 1.57, 32.67], [-1.89, 1.57, 32.67], [-0.31, 6.06, 32.04], [-9.82, 3.14, 44.68], [-11.27, -1.5, 43.61], [-8.37, -1.5, 43.61], [-6.69, 3.14, 42.93], [-9.82, -1.5, 41.85], [-11.41, 3.14, 41.01], [-8.23, 3.14, 41.01], [-6.69, 1.59, 40.1], [-9.82, 3.14, 39.23], [-11.38, -1.5, 38.31], [-8.26, -1.5, 38.31], [-6.69, 3.14, 37.4], [-9.82, -1.5, 36.52], [-11.39, 3.16, 35.63], [-8.25, 3.13, 35.64], [-6.7, 1.6, 34.58], [-9.79, 3.14, 33.82], [-11.24, -1.53, 32.7], [-8.24, -1.46, 33.24], [-6.85, 3.41, 32.02], [-3.57, 3.14, 44.68], [-5.02, 4.68, 43.61], [-2.12, 4.68, 43.61], [-0.44, 3.14, 42.93], [-3.57, 4.68, 41.85], [-5.16, 3.14, 41.01], [-1.98, 3.14, 41.01], [-0.44, 1.59, 40.1], [-3.57, 3.14, 39.23], [-5.13, 4.69, 38.31], [-2.01, 4.69, 38.31], [-0.45, 3.14, 37.4], [-3.57, 4.68, 36.49], [-5.11, 3.09, 35.53], [-2.03, 3.09, 35.53], [-0.44, 1.6, 34.58], [-3.57, 2.98, 33.63], [-5.08, 4.67, 32.93], [-2.06, 4.67, 32.93], [-0.28, 3.41, 32.01], [-9.82, 0.05, 44.68], [-11.27, 1.59, 43.61], [-8.37, 1.59, 43.61], [-6.69, 0.05, 42.93], [-9.82, 1.59, 41.85], [-11.41, 0.05, 41.01], [-8.23, 0.05, 41.01], [-6.69, -1.5, 40.1], [-9.82, 0.05, 39.23], [-11.38, 1.59, 38.31], [-8.26, 1.59, 38.31], [-6.69, 0.05, 37.4], [-9.81, 1.59, 36.52], [-11.39, 0.04, 35.64], [-8.25, 0.07, 35.63], [-6.64, -1.5, 34.79], [-9.85, 0.05, 33.83], [-11.4, 1.64, 33.24], [-8.4, 1.56, 32.7], [-6.83, -0.12, 32.04]], "largest_force_eV_per_A": 0.041}, "run_times": ["structure search with the learned potential PET-MAD and D3 (220 atoms): 297 s on 16 vCPUs (AMD EPYC).", "r²SCAN+rVV10 potentials and edges of a bulk crystal in our DFT code (5 atoms): 5 s on 16 vCPUs (AMD EPYC).", "HSE06 band edges of a bulk crystal in our DFT code (5 atoms): 7 s on 16 vCPUs (AMD EPYC).", "r²SCAN+rVV10 relaxation of a slab in our DFT code, 3 runs (80 to 220 atoms): 114 to 2,162 s each on 16 vCPUs (Intel Xeon).", "r²SCAN+rVV10 single point of a slab in our DFT code (220 atoms): 1,088 s on 60 vCPUs (Intel Xeon).", "r²SCAN+rVV10 single point of a slab in our DFT code, 2 runs (80 to 140 atoms): 98 to 510 s each on 16 vCPUs (Intel Xeon)."]}